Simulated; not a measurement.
{"series": "On bare MgO(100), one Mg atom takes 2 Cl and then one CH₃CN after another", "what_changes": "their number", "about": "These values are gathered from the members' own records, and the series may have further members that aren't given here. A pair of members is compared in the methods that have both. The methods disagree on it if two put it in opposite orders, each by more than any stated margin, and it's otherwise too close to tell if one is within that margin. Signs are counted likewise. A percentage is null where the mean size is within the margin. Agreement between methods doesn't show that they're right.", "quantities": [{"quantity": "the energy to take up the last ligand, in eV", "methods_and_checks": ["A model of a step in thermal atomic layer etching. Materials and reagents are varied systematically, so this pair needn't be a known or workable etch. Each value is the energy of its equation's right side less the left, so a large positive one is a very unfavourable step. What isn't in square brackets is a gas. Each gas is the one written molecule, though some would condense or form dimers, as those of Al and Ga do strongly. Plane-wave PAW DFT, with no zero-point terms. Learned potentials proposed the structures, r²SCAN+rVV10 converged them, and any other method is a single point on those. RPBE has no dispersion term, so can put a state that dispersion binds, as it does a large adsorbed molecule, far too high. This sort of step hasn't been checked against measurements on surfaces. With two or more ligands on the atom, one search alone can miss a far lower form. "], "members": [{"member": "1", "note": "[Mg with 2 Cl, 2 H] + CH₃CN → [Mg with 2 Cl and 1 CH₃CN, 2 H]. By DFT, the surface with 2 Cl and 1 CH₃CN on its Mg atom and 2 H on its O atoms is metastable by about 0.6 eV.", "r²SCAN+rVV10": -0.67, "HSE06-D3(BJ)": -0.65, "rev-vdW-DF2": -0.57, "RPBE": -0.12, "ωB97M-V": -0.64}, {"member": "2", "note": "[Mg with 2 Cl and 1 CH₃CN, 2 H] + CH₃CN → [Mg with 2 Cl and 2 CH₃CN, 2 H]. With 2 Cl and 2 CH₃CN, the Mg atom has moved 3.0 Å from its site, and is already partly removed. By a learned potential, the surface with 2 Cl and 2 CH₃CN on its Mg atom and 2 H on its O atoms is metastable by about 1.2 eV.", "r²SCAN+rVV10": -0.46, "HSE06-D3(BJ)": -0.42, "rev-vdW-DF2": -0.35, "RPBE": 0.28, "ωB97M-V": -0.52}], "agreement": {"margin": 0.03, "all methods but RPBE": {"on_each_member's_sign": {"agree": 2, "disagree": 0}, "on_each_pair's_order": {"agree": 1, "disagree": 0}}, "all methods": {"on_each_member's_sign": {"agree": 1, "disagree": 1}, "on_each_pair's_order": {"agree": 1, "disagree": 0}}, "HSE06-D3(BJ) against r²SCAN+rVV10": {"on_each_member's_sign": {"agree": 2, "disagree": 0}, "on_each_pair's_order": {"agree": 1, "disagree": 0}, "mean_difference": 0.03, "mean_absolute_difference_as_percent_of_the_mean_size": 5.3, "mean_absolute_difference_in_changes_between_members_as_percent_of_their_mean_size": 9.5}, "rev-vdW-DF2 against r²SCAN+rVV10": {"on_each_member's_sign": {"agree": 2, "disagree": 0}, "on_each_pair's_order": {"agree": 1, "disagree": 0}, "mean_difference": 0.105, "mean_absolute_difference_as_percent_of_the_mean_size": 18.6, "mean_absolute_difference_in_changes_between_members_as_percent_of_their_mean_size": 4.8}, "ωB97M-V against r²SCAN+rVV10": {"on_each_member's_sign": {"agree": 2, "disagree": 0}, "on_each_pair's_order": {"agree": 1, "disagree": 0}, "mean_difference": -0.015, "mean_absolute_difference_as_percent_of_the_mean_size": 8.0, "mean_absolute_difference_in_changes_between_members_as_percent_of_their_mean_size": 42.9}, "RPBE against r²SCAN+rVV10": {"on_each_member's_sign": {"agree": 1, "disagree": 1}, "on_each_pair's_order": {"agree": 1, "disagree": 0}, "mean_difference": 0.645, "mean_absolute_difference_as_percent_of_the_mean_size": 114.2, "mean_absolute_difference_in_changes_between_members_as_percent_of_their_mean_size": 90.5}}}, {"quantity": "the energy for the atom to leave with its ligands, in eV", "methods_and_checks": ["A model of a step in thermal atomic layer etching. Materials and reagents are varied systematically, so this pair needn't be a known or workable etch. Each value is the energy of its equation's right side less the left, so a large positive one is a very unfavourable step. What isn't in square brackets is a gas. Each gas is the one written molecule, though some would condense or form dimers, as those of Al and Ga do strongly. Plane-wave PAW DFT, with no zero-point terms. Learned potentials proposed the structures, r²SCAN+rVV10 converged them, and any other method is a single point on those. RPBE has no dispersion term, so can put a state that dispersion binds, as it does a large adsorbed molecule, far too high. This sort of step hasn't been checked against measurements on surfaces. With two or more ligands on the atom, one search alone can miss a far lower form. "], "members": [{"member": "1", "note": "[Mg with 2 Cl and 1 CH₃CN, 2 H] → [vacancy, 2 H] + MgCl₂(CH₃CN). By DFT, the surface with 2 Cl and 1 CH₃CN on its Mg atom and 2 H on its O atoms is metastable by about 0.6 eV.", "r²SCAN+rVV10": 2.97, "HSE06-D3(BJ)": 3.39, "rev-vdW-DF2": 2.56, "RPBE": 1.39, "ωB97M-V": 2.9}, {"member": "2", "note": "[Mg with 2 Cl and 2 CH₃CN, 2 H] → [vacancy, 2 H] + MgCl₂(CH₃CN)₂. With 2 Cl and 2 CH₃CN, the Mg atom has moved 3.0 Å from its site, and is already partly removed. By a learned potential, the surface with 2 Cl and 2 CH₃CN on its Mg atom and 2 H on its O atoms is metastable by about 1.2 eV.", "r²SCAN+rVV10": 2.59, "HSE06-D3(BJ)": 3.0, "rev-vdW-DF2": 2.15, "RPBE": 0.53, "ωB97M-V": 2.62}], "agreement": {"margin": 0.03, "all methods but RPBE": {"on_each_member's_sign": {"agree": 2, "disagree": 0}, "on_each_pair's_order": {"agree": 1, "disagree": 0}}, "all methods": {"on_each_member's_sign": {"agree": 2, "disagree": 0}, "on_each_pair's_order": {"agree": 1, "disagree": 0}}, "HSE06-D3(BJ) against r²SCAN+rVV10": {"on_each_member's_sign": {"agree": 2, "disagree": 0}, "on_each_pair's_order": {"agree": 1, "disagree": 0}, "mean_difference": 0.415, "mean_absolute_difference_as_percent_of_the_mean_size": 14.9, "mean_absolute_difference_in_changes_between_members_as_percent_of_their_mean_size": 2.6}, "rev-vdW-DF2 against r²SCAN+rVV10": {"on_each_member's_sign": {"agree": 2, "disagree": 0}, "on_each_pair's_order": {"agree": 1, "disagree": 0}, "mean_difference": -0.425, "mean_absolute_difference_as_percent_of_the_mean_size": 15.3, "mean_absolute_difference_in_changes_between_members_as_percent_of_their_mean_size": 7.9}, "ωB97M-V against r²SCAN+rVV10": {"on_each_member's_sign": {"agree": 2, "disagree": 0}, "on_each_pair's_order": {"agree": 1, "disagree": 0}, "mean_difference": -0.02, "mean_absolute_difference_as_percent_of_the_mean_size": 1.8, "mean_absolute_difference_in_changes_between_members_as_percent_of_their_mean_size": 26.3}, "RPBE against r²SCAN+rVV10": {"on_each_member's_sign": {"agree": 2, "disagree": 0}, "on_each_pair's_order": {"agree": 1, "disagree": 0}, "mean_difference": -1.82, "mean_absolute_difference_as_percent_of_the_mean_size": 65.5, "mean_absolute_difference_in_changes_between_members_as_percent_of_their_mean_size": 126.3}}}, {"quantity": "the energy of the whole removal from this site, in eV", "methods_and_checks": ["A model of a step in thermal atomic layer etching. Materials and reagents are varied systematically, so this pair needn't be a known or workable etch. Each value is the energy of its equation's right side less the left, so a large positive one is a very unfavourable step. What isn't in square brackets is a gas. Each gas is the one written molecule, though some would condense or form dimers, as those of Al and Ga do strongly. Plane-wave PAW DFT, with no zero-point terms. Learned potentials proposed the structures, r²SCAN+rVV10 converged them, and any other method is a single point on those. RPBE has no dispersion term, so can put a state that dispersion binds, as it does a large adsorbed molecule, far too high. This sort of step hasn't been checked against measurements on surfaces. With two or more ligands on the atom, one search alone can miss a far lower form. "], "members": [{"member": "1", "note": "[surface] + 2 HCl + CH₃CN → [vacancy, 2 H] + MgCl₂(CH₃CN).", "r²SCAN+rVV10": -0.08, "HSE06-D3(BJ)": 0.18, "rev-vdW-DF2": 0.01, "RPBE": -0.08, "ωB97M-V": 0.0}, {"member": "2", "note": "[surface] + 2 HCl + 2 CH₃CN → [vacancy, 2 H] + MgCl₂(CH₃CN)₂.", "r²SCAN+rVV10": -0.92, "HSE06-D3(BJ)": -0.63, "rev-vdW-DF2": -0.75, "RPBE": -0.65, "ωB97M-V": -0.79}], "agreement": {"margin": 0.03, "all methods but RPBE": {"on_each_member's_sign": {"agree": 1, "disagree": 1}, "on_each_pair's_order": {"agree": 1, "disagree": 0}}, "all methods": {"on_each_member's_sign": {"agree": 1, "disagree": 1}, "on_each_pair's_order": {"agree": 1, "disagree": 0}}, "HSE06-D3(BJ) against r²SCAN+rVV10": {"on_each_member's_sign": {"agree": 1, "disagree": 1}, "on_each_pair's_order": {"agree": 1, "disagree": 0}, "mean_difference": 0.275, "mean_absolute_difference_as_percent_of_the_mean_size": 55.0, "mean_absolute_difference_in_changes_between_members_as_percent_of_their_mean_size": 3.6}, "rev-vdW-DF2 against r²SCAN+rVV10": {"on_each_member's_sign": {"agree": 1, "disagree": 0, "too_close_to_tell": 1}, "on_each_pair's_order": {"agree": 1, "disagree": 0}, "mean_difference": 0.13, "mean_absolute_difference_as_percent_of_the_mean_size": 26.0, "mean_absolute_difference_in_changes_between_members_as_percent_of_their_mean_size": 9.5}, "ωB97M-V against r²SCAN+rVV10": {"on_each_member's_sign": {"agree": 1, "disagree": 0, "too_close_to_tell": 1}, "on_each_pair's_order": {"agree": 1, "disagree": 0}, "mean_difference": 0.105, "mean_absolute_difference_as_percent_of_the_mean_size": 21.0, "mean_absolute_difference_in_changes_between_members_as_percent_of_their_mean_size": 6.0}, "RPBE against r²SCAN+rVV10": {"on_each_member's_sign": {"agree": 2, "disagree": 0}, "on_each_pair's_order": {"agree": 1, "disagree": 0}, "mean_difference": 0.135, "mean_absolute_difference_as_percent_of_the_mean_size": 27.0, "mean_absolute_difference_in_changes_between_members_as_percent_of_their_mean_size": 32.1}}}, {"quantity": "the energy of the whole removal from the bulk crystal, in eV", "methods_and_checks": ["A model of a step in thermal atomic layer etching. Materials and reagents are varied systematically, so this pair needn't be a known or workable etch. Each value is the energy of its equation's right side less the left, so a large positive one is a very unfavourable step. What isn't in square brackets is a gas. Each gas is the one written molecule, though some would condense or form dimers, as those of Al and Ga do strongly. Plane-wave PAW DFT, with no zero-point terms. Learned potentials proposed the structures, r²SCAN+rVV10 converged them, and any other method is a single point on those. RPBE has no dispersion term, so can put a state that dispersion binds, as it does a large adsorbed molecule, far too high. This sort of step hasn't been checked against measurements on surfaces. With two or more ligands on the atom, one search alone can miss a far lower form. "], "members": [{"member": "1", "note": "[Mg's share of the crystal] + 2 HCl + CH₃CN → MgCl₂(CH₃CN) + H₂O.", "r²SCAN+rVV10": 0.37, "HSE06-D3(BJ)": 0.54, "rev-vdW-DF2": 0.27, "RPBE": -0.29, "ωB97M-V": 0.39}, {"member": "2", "note": "[Mg's share of the crystal] + 2 HCl + 2 CH₃CN → MgCl₂(CH₃CN)₂ + H₂O.", "r²SCAN+rVV10": -0.47, "HSE06-D3(BJ)": -0.27, "rev-vdW-DF2": -0.49, "RPBE": -0.87, "ωB97M-V": -0.4}], "agreement": {"margin": 0.03, "all methods but RPBE": {"on_each_member's_sign": {"agree": 2, "disagree": 0}, "on_each_pair's_order": {"agree": 1, "disagree": 0}}, "all methods": {"on_each_member's_sign": {"agree": 1, "disagree": 1}, "on_each_pair's_order": {"agree": 1, "disagree": 0}}, "HSE06-D3(BJ) against r²SCAN+rVV10": {"on_each_member's_sign": {"agree": 2, "disagree": 0}, "on_each_pair's_order": {"agree": 1, "disagree": 0}, "mean_difference": 0.185, "mean_absolute_difference_as_percent_of_the_mean_size": 44.0, "mean_absolute_difference_in_changes_between_members_as_percent_of_their_mean_size": 3.6}, "rev-vdW-DF2 against r²SCAN+rVV10": {"on_each_member's_sign": {"agree": 2, "disagree": 0}, "on_each_pair's_order": {"agree": 1, "disagree": 0}, "mean_difference": -0.06, "mean_absolute_difference_as_percent_of_the_mean_size": 14.3, "mean_absolute_difference_in_changes_between_members_as_percent_of_their_mean_size": 9.5}, "ωB97M-V against r²SCAN+rVV10": {"on_each_member's_sign": {"agree": 2, "disagree": 0}, "on_each_pair's_order": {"agree": 1, "disagree": 0}, "mean_difference": 0.045, "mean_absolute_difference_as_percent_of_the_mean_size": 10.7, "mean_absolute_difference_in_changes_between_members_as_percent_of_their_mean_size": 6.0}, "RPBE against r²SCAN+rVV10": {"on_each_member's_sign": {"agree": 1, "disagree": 1}, "on_each_pair's_order": {"agree": 1, "disagree": 0}, "mean_difference": -0.53, "mean_absolute_difference_as_percent_of_the_mean_size": 126.2, "mean_absolute_difference_in_changes_between_members_as_percent_of_their_mean_size": 31.0}}}]}